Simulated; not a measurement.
{"property": "how strain changes a point defect's energies", "host": "monoclinic ZrO2", "formula": "ZrO2", "defect": "Al on a site of Zr paired with an interstitial H", "symbol": "Al_Zr–H_i", "method": "Plane-wave PAW DFT, in a supercell of 144 sites with one k-point away from Γ, Gaussian smearing of 0.01 eV and no symmetry, at 0 K and without vibrations, dispersion or spin–orbit coupling. Each charge starts from its own lowest site, structure and spin, which a search of many sites, rebonded shapes and random moves had found in r²SCAN and HSE06, without strain and with an older build. HSE06 relaxed the atoms to 0.005 eV/Å without strain, and to 0.01 at each strain of the series. DD-r²SCAN and r²SCAN each moved the atoms again, without strain. Each method has its own lattice and elastic constants, and its cutoff's middle is 510 eV in HSE06, 570 eV in DD-r²SCAN and 570 eV in r²SCAN. DD-r²SCAN is a dielectric-dependent global hybrid on r²SCAN, whose 20.6% of exact exchange is the inverse of r²SCAN's optical permittivity. Each relaxed cell was searched for lower electronic states. A strained one starts from the unstrained structure and magnetic order, so another form may come lower under strain. Dipoles come from the stress less the perfect supercell's, averaged over the defect's own symmetry. Charged formation energies have Kumagai and Oba's correction, with r²SCAN's static permittivity and its slope in the strain. Their dipoles take the band edge's own slope, in place of the program's estimated offset.", "known_error": "Against measurements, and as a share of their mean size, HSE06 missed the volumes of 12 dopants in Si, Ge, GaAs and diamond by 20% on average, the pressure shifts of 16 levels in Si, Ge, GaAs and InP by 19%, and the traceless dipoles of 6 defects in Si and diamond by 26%, with every clear sign right. Most of those levels' shifts are largely the band's own. No other host was checked, and so no oxide or nitride.", "definitions": "Strain and stress are positive in tension. The conventional cell's a lies along x and its b in the plane of x and y, and tensors are listed as xx, yy, zz, yz, xz and xy. The elastic dipole is minus the formation energy's slope in the strain, with the atoms' chemical potentials fixed. The relaxation volume is that energy's slope in the pressure, where 1 Å³ is 6.24 meV/GPa. It's the crystal's change of volume at a fixed number of sites. An atom's listed neighbours are only its nearest, and may leave out bonds that are over about a tenth longer. A charged defect's values depend on where its electrons go, and have the Fermi level tied to the valence band's top unless they name the conduction band. Where a strain splits either edge, dipoles and slopes take its mean, while the series takes the highest valence state and the lowest conduction one. Under biaxial strain the crystal is a film on the named plane with a free face, and under uniaxial stress a bar along the named direction with free sides, both by linear elasticity. The values hold only for the printed form and its copies under the host's symmetry. Any form on an unlike site or along an unlike bond wasn't strained, though it can lie close in energy and have slopes of the other sign.", "notes": ["By the search it can also take the charge +1 and +2, at which it wasn't strained.", "At a biaxial strain of +2% in HSE06, the charge 0 may have changed its form, as an atom moved 0.31 Å."], "host_crystal": {"space_group": "P2_1/c", "a_b_c_Å": {"HSE06": [5.15, 5.197, 5.323], "DD-r²SCAN": [5.135, 5.199, 5.305], "r²SCAN": [5.153, 5.225, 5.33]}, "β_in_HSE06_degrees": 99.6, "volume_per_atom_Å3": {"HSE06": 11.71, "DD-r²SCAN": 11.65, "r²SCAN": 11.8}, "bulk_modulus_GPa": {"HSE06": 203, "DD-r²SCAN": 185, "r²SCAN": 176}, "elastic_constants_in_HSE06_GPa": {"C11": 344, "C12": 177, "C13": 107, "C15": 45, "C22": 393, "C23": 170, "C25": -6, "C33": 293, "C35": 1, "C44": 87, "C46": -10, "C55": 92, "C66": 130}, "band_gap_eV": {"HSE06": 5.3, "DD-r²SCAN": 6.02, "r²SCAN": 4.15}, "gap_under_pressure_meV_per_GPa": {"HSE06": -3.6, "DD-r²SCAN": 1.9, "r²SCAN": 0.8}, "dipole_to_add_per_unit_charge_for_the_conduction_band_in_HSE06_eV": [0.1, 3.7, -3.5, 0.0, -2.1, 0.0]}, "states": [{"charge": 0, "net_spin_μB": 0, "structure_in_HSE06": {"point_group_within_0.1_Å": "1", "in_words": "One Al has 6 O at 1.88 to 2.14 Å and 1 H at 2.27 Å, and lies 0.42 Å from a site of Zr, which in the perfect crystal has 7 neighbours at a mean 2.15 Å. One H lies between the sites, with 1 O at 0.97 Å. The host's other largest moves are O by 0.32 Å.", "nearest_atoms_Å": ["H -0.82 -0.37 0.67", "Al 0.84 0.34 -0.70", "O -0.31 -1.12 0.36", "O -0.81 1.23 -0.70", "O 1.88 1.65 -1.62", "O 0.09 -0.50 -2.26", "O 2.29 -0.90 -1.22", "O 1.50 1.38 0.91", "O 2.08 -1.15 1.51"]}, "Bader_charges_and_volumes_in_HSE06": "Al +2.59 e and 3.5 Å³; H +0.58 e and 1.9 Å³; the perfect host's O -1.36 e and 12.7 Å³; the perfect host's Zr +2.73 e and 9.8 Å³", "elastic_dipole_eV": {"HSE06": [-4.3, -10.1, 0.7, -2.7, 1.0, -2.3], "DD-r²SCAN": [-4.2, -11.1, 1.5, -2.8, 0.8, -2.3], "r²SCAN": [-3.7, -10.5, 1.8, -2.6, 0.8, -2.4]}, "relaxation_volume_Å3": {"HSE06": -2.3, "DD-r²SCAN": -1.1, "r²SCAN": -0.9}, "slopes_of_the_formation_energy": {"meV_per_%_of_biaxial_strain": {"(0 0 1)": {"HSE06": 154, "DD-r²SCAN": 171, "r²SCAN": 162}}, "meV_per_%_of_strain_under_uniaxial_stress": {"[1 0 0]": {"HSE06": 9, "DD-r²SCAN": -2, "r²SCAN": -2}}}}, {"charge": -2, "net_spin_μB": 0, "structure_in_HSE06": {"point_group_within_0.1_Å": "1", "in_words": "One H lies between the sites, with 1 Zr at 1.95 Å, 3 O at 2.11 to 2.16 Å and 2 Zr at 2.13 to 2.22 Å. One Al has 5 O at 1.86 to 2.04 Å, and lies 0.39 Å from a site of Zr, which in the perfect crystal has 7 neighbours at a mean 2.15 Å. The host's other largest moves are O by 0.40 Å.", "nearest_atoms_Å": ["Al -1.33 1.24 0.75", "H 1.34 -1.23 -0.75", "O -2.86 0.18 0.77", "O -0.31 -0.15 0.00", "O -1.95 1.94 -0.85", "O -2.18 2.61 1.76", "Zr 1.51 0.69 -1.03", "O 0.31 2.31 0.16", "Zr -0.59 -1.75 -1.47", "O 0.39 -2.92 0.16", "O 2.95 -0.53 -2.01", "Zr 1.05 -1.30 1.45"]}, "Bader_charges_and_volumes_in_HSE06": "H -0.49 e and 5.4 Å³; Al +2.58 e and 3.6 Å³", "elastic_dipole_eV": {"HSE06": [3.2, -10.2, -3.7, -0.8, 0.4, 2.7], "DD-r²SCAN": [5.1, -12.1, 0.1, -0.4, -0.3, 3.3], "r²SCAN": [5.0, -11.7, -0.1, -0.1, -0.3, 3.2]}, "relaxation_volume_Å3": {"HSE06": -1.5, "DD-r²SCAN": 2.0, "r²SCAN": 1.8}, "relaxation_volume_with_the_Fermi_level_at_the_conduction_band_Å3": {"HSE06": -0.3, "DD-r²SCAN": 1.4, "r²SCAN": 1.5}, "slopes_of_the_formation_energy": {"meV_per_%_of_biaxial_strain": {"(0 0 1)": {"HSE06": 37, "DD-r²SCAN": 69, "r²SCAN": 66}}, "meV_per_%_of_strain_under_uniaxial_stress": {"[1 0 0]": {"HSE06": -75, "DD-r²SCAN": -106, "r²SCAN": -101}}}}], "levels": [{"transition": "(0/-2)", "above_the_valence_band_eV": {"HSE06": 4.37, "DD-r²SCAN": 4.76, "r²SCAN": 3.56}, "growth_of_its_distance_from_the_valence_band_meV_per_GPa": {"HSE06": 3, "DD-r²SCAN": 10, "r²SCAN": 8}, "growth_of_its_distance_from_the_conduction_band_meV_per_GPa": {"HSE06": -6, "DD-r²SCAN": -8, "r²SCAN": -8}}], "agreement_of_the_methods": "Each of the defect's volumes and slopes has 3 methods. Of the 9 that aren't close to zero, they differ on the sign of 3 (the uniaxial slope for the charge 0 on [1 0 0], the volume of the charge -2 and the volume of the charge -2 at the conduction band), and their range is a median 60% of the largest size. They agree on the order of the charges' volumes.", "series_in_HSE06": {"hydrostatic_pressure": {"volume_change_%": [-1.5, 0.0, 1.5], "pressure_GPa": [2.91, 0.0, -3.05], "band_gap_eV": [5.294, 5.296, 5.311], "charge_0": {"change_in_formation_energy_meV": [-40, 0, 42], "mean_distance_from_Al_to_its_5_nearest_O_Å": [1.936, 1.941, 1.943], "mean_distance_from_H_to_its_1_nearest_O_Å": [0.967, 0.966, 0.965]}, "charge_-2": {"change_in_formation_energy_meV": [-2, 0, 39], "mean_distance_from_H_to_its_2_nearest_Zr_Å": [2.072, 2.037, 2.013], "mean_distance_from_Al_to_its_5_nearest_O_Å": [1.915, 1.909, 1.909]}, "(0/-2)_above_the_valence_band_eV": [4.39, 4.372, 4.37]}, "biaxial_strain_on_(0 0 1)": {"strain_%": [-2.0, -1.0, 0.0, 1.0, 2.0], "stress_GPa": [-8.19, -4.09, 0.0, 3.97, 7.74], "volume_change_per_unit_strain": 1.05, "band_gap_eV": [5.553, 5.396, 5.296, 5.226, 5.17], "rise_of_the_valence_top_beyond_its_mean_slope_meV": [-42, -12, 0, -10, -36], "charge_0": {"change_in_formation_energy_meV": [-370, -172, 0, 131, 195], "mean_distance_from_Al_to_its_5_nearest_O_Å": [1.93, 1.937, 1.941, 1.929, 1.922], "mean_distance_from_H_to_its_1_nearest_O_Å": [0.965, 0.965, 0.966, 0.97, 0.975]}, "charge_-2": {"change_in_formation_energy_meV": [-80, -36, 0, 35, 67], "mean_distance_from_H_to_its_2_nearest_Zr_Å": [1.947, 1.983, 2.037, 2.08, 2.108], "mean_distance_from_Al_to_its_5_nearest_O_Å": [1.905, 1.904, 1.909, 1.915, 1.921]}, "(0/-2)_above_the_valence_band_eV": [4.516, 4.439, 4.372, 4.324, 4.308]}, "uniaxial_stress_along_[1 0 0]": {"strain_%": [-1.0, 0.0, 1.0], "stress_GPa": [-2.3, 0.0, 2.43], "volume_change_per_unit_strain": 0.47, "band_gap_eV": [5.296, 5.296, 5.285], "charge_0": {"change_in_formation_energy_meV": [-7, 0, 10], "mean_distance_from_Al_to_its_5_nearest_O_Å": [1.94, 1.941, 1.942], "mean_distance_from_H_to_its_1_nearest_O_Å": [0.966, 0.966, 0.966]}, "charge_-2": {"change_in_formation_energy_meV": [81, 0, -68], "mean_distance_from_H_to_its_2_nearest_Zr_Å": [2.03, 2.037, 2.048], "mean_distance_from_Al_to_its_5_nearest_O_Å": [1.903, 1.909, 1.917]}, "(0/-2)_above_the_valence_band_eV": [4.416, 4.372, 4.333]}}, "run_times": ["HSE06 relaxation and search for lower states of the perfect supercell, in the DFT code (144 atoms): 37 s on one H200.", "HSE06 relaxation and search for lower states, in the DFT code, 2 runs (145 atoms): 38 to 55 s each on one H100.", "HSE06 relaxations and searches for lower states under strain of the perfect supercell, in the DFT code, 2 runs (144 atoms): 54 to 107 s each on one H100.", "HSE06 relaxations and searches for lower states under strain of the perfect supercell, in the DFT code (144 atoms): 51 s on one H200.", "HSE06 relaxations and searches for lower states under strain, in the DFT code, 2 runs (145 atoms): 213 to 214 s each on one H100.", "DD-r²SCAN relaxation and search for lower states of the perfect supercell, in the DFT code (144 atoms): 49 s on one H200.", "DD-r²SCAN relaxation and search for lower states, in the DFT code, 2 runs (145 atoms): 46 to 53 s each on one H100.", "r²SCAN relaxation and search for lower states of the perfect supercell, in the DFT code (144 atoms): 147 s on 8 vCPUs (AMD EPYC).", "r²SCAN relaxation and search for lower states, in the DFT code, 2 runs (145 atoms): 508 to 905 s each on 8 vCPUs (Intel Xeon)."]}